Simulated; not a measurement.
{"material": "I-42d ZnSiAs₂(101) on P4₂/mnm GeO₂(110)", "family": "junctions of semiconductors and insulators", "design": {"substrate": "GeO2", "film": "ZnSiAs2", "fit": 1}, "method": "One abrupt interface between two stoichiometric slabs in vacuum, at 0 K, with the film strained to the substrate. Indices are on the axes of each space group's standard setting. Each crystal was relaxed beforehand in r²SCAN+rVV10 in VASP. The learned potential PET-MAD ranked its faces and endings, and with D3 chose the arrangement, and but for magnetic metals and some other magnets set the film's thinning and inner displacements and each slab's far face, which DFT holds as they are. r²SCAN+rVV10 in our DFT code (PAW, 480 eV, dipole correction) relaxed up to 6 Å on each side of the interface, and the same atoms of each slab alone, for up to three pairs of endings. The values are those of the pair with the highest work of separation less the cost of its two cuts, which is the potential's less what the bare slabs gain in DFT. Band edges are those of the unstrained bulk crystals in HSE06, plus any spin–orbit shift from r²SCAN in VASP, lined up by the atoms' potentials in each slab's middle, and followed to the interface along any field there.", "check_against_measurements": {"summary": "The valence offsets were compared with published measurements on 103 pairs, whatever face was measured, and the conduction offsets on 40, many of them derived from measured gaps. They were 0.91 and 0.93 eV off (root mean square). Half of the valence offsets were within 0.38 eV, but 19 missed by over 1 eV, and the worst by 3.9 eV. Sorted afterwards, those with a face that is said to be made neutral by a partly filled plane, or with a warning of a field, did no better than predicting no change, and those with a gap of over 6 eV were about 1.2 eV off. The work and the dipole are unchecked. About a fifth of the library was added after this comparison: most of its magnets, ordered alloys and semimetals, every crystal of over 24 atoms, and those with Pr, Nd or a noble gas.", "properties": {"valence offset": {"bar": "missed, with a mean error in a change of 0.92 eV, against a bar of 0.35 and 1.76 for predicting no change", "least_change_taken_as_resolved": "0.95 eV"}, "conduction offset": {"bar": "missed, with a mean error in a change of 0.70 eV, against a bar of 0.35 and 1.42 for predicting no change", "least_change_taken_as_resolved": "0.95 eV"}}}, "known_limit": "Our DFT code often warns that a k-mesh, which is shifted off Γ, lacks the crystal's symmetry. For 107 bulk crystals with that warning, the HSE06 gaps were within 0.1 eV of VASP's. Its effect on the slabs is untested.", "warnings": ["Nothing tests how far the two crystals would react in time, or whether this interface could be grown. Other faces, endings or oxygen contents can give very different values."], "caution": "Some of these results are doubtful; see the notes after them.", "substrate": {"formula": "GeO2", "space_group": "P4_2/mnm", "lattice_lengths_A": [4.4, 4.4, 2.875], "face": "(110)", "cells_in_the_ending": 1, "outer_planes_before_relaxing": "O, Ge₂O₂ at 1.2 Å, O at 2.4 Å", "on_the_relaxed_bare_face": "each element's outermost atom lies at a depth of 0.0 Å for O and 1.1 Å for Ge", "hse06_gap_eV": 3.75, "r2scan_rvv10_gap_without_spin_orbit_coupling_eV": 2.51, "spin_orbit_coupling_included": true, "bare_ionisation_energy_eV": 9.35, "bare_electron_affinity_eV": 5.6}, "film": {"formula": "ZnSiAs2", "space_group": "I-42d", "lattice_lengths_A": [5.592, 5.592, 10.902], "face": "(101)", "cells_in_the_ending": 2, "outer_planes_before_relaxing": "Zn, As at 0.6 Å, Zn at 1.2 Å, As₂ at 1.9 Å", "on_the_relaxed_bare_face": "each element's outermost atom lies at a depth of 0.0 Å for As, 0.5 Å for Zn and 2.0 Å for Si", "note": "The lattice lengths are the unstrained crystal's, and the bare levels the strained film's.", "hse06_gap_eV": 1.69, "r2scan_rvv10_gap_without_spin_orbit_coupling_eV": 1.37, "spin_orbit_coupling_included": true, "bare_ionisation_energy_eV": 5.28, "bare_electron_affinity_eV": 3.58}, "fit": "2 cells of ZnSiAs₂(101) on 4 of GeO₂(110), with [010] along [001], in 71.6 Å² and 224 atoms; the film is strained by +2.8% and +1.6% in the plane and −1.3% along its normal", "values": {"valence_offset_eV": 3.23, "conduction_offset_eV": 1.18, "work_of_separation_J_per_m2": 0.69, "shortest_distance_across_A": 1.99, "interface_dipole_eV": -0.83, "alignment": "staggered (type II), with the lower conduction edge in GeO₂ and the higher valence edge in ZnSiAs₂"}, "standard_errors": {}, "definitions": {"valence_offset_eV": "The film's valence edge less the substrate's.", "conduction_offset_eV": "The film's conduction edge less the substrate's.", "work_of_separation_J_per_m2": "The energy to part the interface into two relaxed slabs, with the film still strained.", "shortest_distance_across_A": "The shortest distance between an atom of the substrate and one of the film.", "interface_dipole_eV": "How far joining raises the film's levels against the substrate's, from where a common vacuum level puts them."}, "search": ["the learned potential PET-MAD, with D3's dispersion, relaxed 32 placings, and has a work of separation of 0.66 J/m² for this one", "GeO₂ ends, before relaxing and in one cell of its face, in O, Ge₂O₂ at 1.2 Å, O at 2.4 Å", "ZnSiAs₂(101) is made neutral by a partly filled outer plane, and ends, before relaxing and in 2 cells of its face, in Zn, As at 0.6 Å, Zn at 1.2 Å, As₂ at 1.9 Å"], "other_endings": [], "bonding": "shortest distance across 1.99 Å (Zn–O, the film's atom first); contacts within 1.17 times their covalent radii and 0.7 Å of both atoms' shortest: Zn–O 2.8 per nm² at 1.99–2.04 Å, As–Ge 1.4 per nm² at 2.51 Å", "structure": {"cell_A": [[5.751, 0.0, 0.0], [0.0, 12.444, 0.0], [0.0, 0.0, 57.6]], "symbols": "O Ge Ge O O O O Ge Ge O O O O Ge Ge O O O O Ge Ge O O O O Ge Ge O O O O Ge Ge O O O O Ge Ge O O O O Ge Ge O O O O Ge Ge O O O O Ge Ge O O O O Ge Ge O O O O Ge Ge O O O O Ge Ge O O O O Ge Ge O O O O Ge Ge O O O O Ge Ge O O O O Ge Ge O O O O Ge Ge O O O O Ge Ge O O O O Ge Ge O O O O Ge Ge O O O O Ge Ge O O O O Ge Ge O O O O Ge Ge O O O Zn As Zn As As Si Si As As Si Si As As Zn Zn As As Zn Zn As As Si Si As As Si Si As As Zn Zn As As Zn Zn As As Si Si As As Si Si As As Zn Zn As As Zn Zn As As Si Si As As Si Si As As Zn Zn As As Zn Zn As As Si Si As As Si Si As As Zn As Zn", "substrate_atoms": 144, "positions_from_the_learned_potential_A": [[5.75, 0.0, 6.77], [5.75, 3.11, 8.15], [1.44, 12.44, 7.84], [1.44, 1.96, 7.87], [1.44, 4.26, 7.86], [0.0, 12.44, 9.21], [5.75, 3.11, 9.95], [5.75, 12.44, 11.08], [1.44, 3.11, 11.19], [1.44, 5.0, 11.14], [1.44, 1.22, 11.13], [0.0, 3.11, 12.35], [0.0, 0.0, 13.04], [0.0, 3.11, 14.25], [1.44, 0.0, 14.25], [1.44, 1.9, 14.25], [1.44, 4.32, 14.25], [0.0, 0.0, 15.46], [0.0, 3.11, 16.15], [0.0, 0.0, 17.36], [1.44, 3.11, 17.36], [1.44, 5.01, 17.36], [1.44, 1.21, 17.36], [0.0, 3.11, 18.57], [0.0, 0.0, 19.26], [5.75, 3.11, 20.48], [1.44, 12.44, 20.41], [1.44, 1.88, 20.48], [1.44, 4.31, 20.49], [0.0, 12.44, 21.67], [5.74, 3.05, 22.41], [0.01, 0.0, 23.46], [1.49, 3.12, 23.62], [1.38, 5.04, 23.55], [1.46, 1.16, 23.75], [0.09, 3.14, 24.84], [5.75, 6.22, 6.77], [5.75, 9.33, 8.15], [1.44, 6.22, 7.84], [1.44, 8.18, 7.87], [1.44, 10.48, 7.86], [0.0, 6.22, 9.21], [5.75, 9.33, 9.95], [5.75, 6.22, 11.08], [1.44, 9.33, 11.19], [1.44, 11.22, 11.14], [1.44, 7.44, 11.13], [0.0, 9.33, 12.35], [0.0, 6.22, 13.04], [0.0, 9.33, 14.25], [1.44, 6.22, 14.25], [1.44, 8.12, 14.25], [1.44, 10.54, 14.25], [0.0, 6.22, 15.46], [0.0, 9.33, 16.15], [0.0, 6.22, 17.36], [1.44, 9.33, 17.36], [1.44, 11.23, 17.36], [1.44, 7.43, 17.36], [0.0, 9.33, 18.57], [0.0, 6.22, 19.26], [5.75, 9.34, 20.48], [1.46, 6.22, 20.45], [1.43, 8.13, 20.51], [1.43, 10.57, 20.48], [5.73, 6.21, 21.59], [5.74, 9.43, 22.43], [5.73, 6.24, 23.34], [1.46, 9.33, 23.66], [1.45, 11.29, 23.78], [1.36, 7.43, 23.52], [0.04, 9.3, 24.88], [2.87, 0.0, 6.77], [2.87, 3.11, 8.15], [4.31, 12.44, 7.84], [4.31, 1.96, 7.87], [4.31, 4.26, 7.86], [2.88, 12.44, 9.21], [2.87, 3.11, 9.95], [2.87, 12.44, 11.08], [4.31, 3.11, 11.19], [4.31, 5.0, 11.14], [4.31, 1.22, 11.13], [2.88, 3.11, 12.35], [2.88, 0.0, 13.04], [2.88, 3.11, 14.25], [4.31, 0.0, 14.25], [4.31, 1.9, 14.25], [4.31, 4.32, 14.25], [2.88, 0.0, 15.46], [2.88, 3.11, 16.15], [2.88, 0.0, 17.36], [4.31, 3.11, 17.36], [4.31, 5.01, 17.36], [4.31, 1.21, 17.36], [2.88, 3.11, 18.57], [2.88, 0.0, 19.26], [2.88, 3.11, 20.47], [4.31, 12.44, 20.41], [4.32, 1.87, 20.47], [4.31, 4.31, 20.48], [2.89, 12.44, 21.68], [2.91, 3.07, 22.37], [2.89, 0.0, 23.47], [4.33, 3.14, 23.72], [4.36, 5.07, 23.75], [4.34, 1.17, 23.79], [2.87, 3.17, 24.8], [2.87, 6.22, 6.77], [2.87, 9.33, 8.15], [4.31, 6.22, 7.84], [4.31, 8.18, 7.87], [4.31, 10.48, 7.86], [2.88, 6.22, 9.21], [2.87, 9.33, 9.95], [2.87, 6.22, 11.08], [4.31, 9.33, 11.19], [4.31, 11.22, 11.14], [4.31, 7.44, 11.13], [2.88, 9.33, 12.35], [2.88, 6.22, 13.04], [2.88, 9.33, 14.25], [4.31, 6.22, 14.25], [4.31, 8.12, 14.25], [4.31, 10.54, 14.25], [2.88, 6.22, 15.46], [2.88, 9.33, 16.15], [2.88, 6.22, 17.36], [4.31, 9.33, 17.36], [4.31, 11.23, 17.36], [4.31, 7.43, 17.36], [2.88, 9.33, 18.57], [2.88, 6.22, 19.26], [2.88, 9.34, 20.49], [4.29, 6.22, 20.43], [4.31, 8.13, 20.5], [4.32, 10.57, 20.47], [2.89, 6.22, 21.72], [2.89, 9.41, 22.38], [2.84, 6.25, 23.74], [4.31, 9.31, 23.72], [4.33, 11.29, 23.81], [4.35, 7.41, 23.68], [2.87, 9.27, 24.8], [3.32, 2.07, 50.31], [5.06, 0.65, 50.83], [3.67, 11.49, 49.6], [1.64, 3.4, 49.4], [4.82, 9.34, 49.46], [0.34, 1.43, 48.86], [3.56, 7.73, 48.33], [4.6, 5.68, 48.45], [1.72, 11.99, 48.21], [3.2, 3.89, 47.63], [0.4, 10.11, 47.65], [4.67, 2.06, 47.03], [1.73, 8.21, 47.02], [3.26, 0.14, 46.38], [0.3, 6.26, 46.45], [1.86, 4.48, 45.77], [4.77, 10.7, 45.79], [0.37, 2.62, 45.18], [3.25, 8.84, 45.18], [1.8, 0.71, 44.5], [4.67, 6.93, 44.5], [0.37, 11.31, 43.94], [3.25, 5.08, 43.94], [4.59, 3.2, 43.33], [1.72, 9.42, 43.33], [3.25, 1.32, 42.72], [0.38, 7.54, 42.72], [4.67, 11.91, 42.16], [1.79, 5.69, 42.16], [3.25, 9.99, 41.49], [0.37, 3.77, 41.49], [1.88, 1.9, 40.88], [4.76, 8.13, 40.88], [0.37, 0.03, 40.27], [3.25, 6.25, 40.27], [1.8, 10.56, 39.59], [4.67, 4.34, 39.59], [0.37, 8.71, 39.03], [3.25, 2.49, 39.03], [4.59, 0.61, 38.43], [1.72, 6.83, 38.43], [3.25, 11.17, 37.81], [0.38, 4.95, 37.81], [4.67, 9.32, 37.25], [1.79, 3.1, 37.25], [3.25, 7.4, 36.59], [0.37, 1.18, 36.59], [1.88, 11.76, 35.97], [4.76, 5.53, 35.97], [0.37, 9.88, 35.36], [3.25, 3.66, 35.36], [1.8, 7.97, 34.68], [4.67, 1.75, 34.68], [0.37, 6.12, 34.12], [3.25, 12.34, 34.12], [4.59, 10.46, 33.52], [1.72, 4.24, 33.52], [3.25, 8.58, 32.9], [0.38, 2.36, 32.9], [4.67, 6.73, 32.34], [1.79, 0.5, 32.34], [3.24, 4.83, 31.69], [0.39, 11.02, 31.68], [1.91, 9.17, 31.03], [4.74, 2.96, 31.12], [0.35, 7.33, 30.4], [3.2, 1.16, 30.39], [1.79, 5.42, 29.85], [4.6, 11.63, 29.83], [0.35, 3.56, 29.29], [3.27, 9.74, 29.14], [4.67, 7.91, 28.48], [1.72, 1.76, 28.44], [3.3, 5.95, 28.06], [0.7, 12.13, 28.55], [4.45, 3.93, 27.67], [1.95, 10.57, 27.37], [0.58, 8.56, 26.65], [1.98, 6.42, 26.19], [0.49, 4.52, 26.2]], "relaxed_positions_A": [[5.75, 0.0, 6.77], [5.75, 3.11, 8.15], [1.44, 12.44, 7.84], [1.44, 1.96, 7.87], [1.44, 4.26, 7.86], [0.0, 12.44, 9.21], [5.75, 3.11, 9.95], [5.75, 12.44, 11.08], [1.44, 3.11, 11.19], [1.44, 5.0, 11.14], [1.44, 1.22, 11.13], [0.0, 3.11, 12.35], [0.0, 0.0, 13.04], [0.0, 3.11, 14.25], [1.44, 0.0, 14.25], [1.44, 1.9, 14.25], [1.44, 4.32, 14.25], [0.0, 0.0, 15.46], [0.0, 3.11, 16.15], [0.0, 0.0, 17.36], [1.44, 3.11, 17.36], [1.44, 5.01, 17.36], [1.44, 1.21, 17.36], [0.0, 3.11, 18.57], [0.0, 0.0, 19.26], [5.75, 3.1, 20.5], [1.44, 12.44, 20.42], [1.44, 1.88, 20.48], [1.43, 4.31, 20.48], [0.01, 12.45, 21.68], [5.75, 3.05, 22.41], [0.01, 0.0, 23.47], [1.48, 3.14, 23.64], [1.4, 5.05, 23.55], [1.45, 1.17, 23.74], [0.08, 3.14, 24.84], [5.75, 6.22, 6.77], [5.75, 9.33, 8.15], [1.44, 6.22, 7.84], [1.44, 8.18, 7.87], [1.44, 10.48, 7.86], [0.0, 6.22, 9.21], [5.75, 9.33, 9.95], [5.75, 6.22, 11.08], [1.44, 9.33, 11.19], [1.44, 11.22, 11.14], [1.44, 7.44, 11.13], [0.0, 9.33, 12.35], [0.0, 6.22, 13.04], [0.0, 9.33, 14.25], [1.44, 6.22, 14.25], [1.44, 8.12, 14.25], [1.44, 10.54, 14.25], [0.0, 6.22, 15.46], [0.0, 9.33, 16.15], [0.0, 6.22, 17.36], [1.44, 9.33, 17.36], [1.44, 11.23, 17.36], [1.44, 7.43, 17.36], [0.0, 9.33, 18.57], [0.0, 6.22, 19.26], [5.75, 9.34, 20.51], [1.47, 6.22, 20.47], [1.43, 8.13, 20.49], [1.44, 10.56, 20.48], [5.73, 6.21, 21.6], [5.74, 9.42, 22.43], [5.74, 6.23, 23.36], [1.45, 9.31, 23.68], [1.44, 11.28, 23.77], [1.38, 7.42, 23.54], [0.03, 9.31, 24.88], [2.87, 0.0, 6.77], [2.87, 3.11, 8.15], [4.31, 12.44, 7.84], [4.31, 1.96, 7.87], [4.31, 4.26, 7.86], [2.88, 12.44, 9.21], [2.87, 3.11, 9.95], [2.87, 12.44, 11.08], [4.31, 3.11, 11.19], [4.31, 5.0, 11.14], [4.31, 1.22, 11.13], [2.88, 3.11, 12.35], [2.88, 0.0, 13.04], [2.88, 3.11, 14.25], [4.31, 0.0, 14.25], [4.31, 1.9, 14.25], [4.31, 4.32, 14.25], [2.88, 0.0, 15.46], [2.88, 3.11, 16.15], [2.88, 0.0, 17.36], [4.31, 3.11, 17.36], [4.31, 5.01, 17.36], [4.31, 1.21, 17.36], [2.88, 3.11, 18.57], [2.88, 0.0, 19.26], [2.88, 3.12, 20.5], [4.32, 12.44, 20.42], [4.31, 1.87, 20.46], [4.32, 4.3, 20.47], [2.88, 12.44, 21.68], [2.9, 3.07, 22.37], [2.89, 0.0, 23.48], [4.33, 3.14, 23.73], [4.37, 5.06, 23.75], [4.33, 1.17, 23.79], [2.88, 3.18, 24.8], [2.87, 6.22, 6.77], [2.87, 9.33, 8.15], [4.31, 6.22, 7.84], [4.31, 8.18, 7.87], [4.31, 10.48, 7.86], [2.88, 6.22, 9.21], [2.87, 9.33, 9.95], [2.87, 6.22, 11.08], [4.31, 9.33, 11.19], [4.31, 11.22, 11.14], [4.31, 7.44, 11.13], [2.88, 9.33, 12.35], [2.88, 6.22, 13.04], [2.88, 9.33, 14.25], [4.31, 6.22, 14.25], [4.31, 8.12, 14.25], [4.31, 10.54, 14.25], [2.88, 6.22, 15.46], [2.88, 9.33, 16.15], [2.88, 6.22, 17.36], [4.31, 9.33, 17.36], [4.31, 11.23, 17.36], [4.31, 7.43, 17.36], [2.88, 9.33, 18.57], [2.88, 6.22, 19.26], [2.88, 9.33, 20.51], [4.28, 6.22, 20.45], [4.32, 8.14, 20.48], [4.31, 10.57, 20.46], [2.89, 6.23, 21.69], [2.88, 9.4, 22.39], [2.85, 6.25, 23.93], [4.32, 9.31, 23.74], [4.32, 11.29, 23.8], [4.36, 7.41, 23.69], [2.87, 9.27, 24.81], [3.3, 2.06, 50.32], [5.04, 0.65, 50.84], [3.65, 11.49, 49.6], [1.62, 3.39, 49.41], [4.8, 9.33, 49.46], [0.33, 1.43, 48.86], [3.54, 7.72, 48.34], [4.58, 5.68, 48.45], [1.71, 11.99, 48.22], [3.18, 3.89, 47.64], [0.38, 10.11, 47.65], [4.65, 2.06, 47.04], [1.71, 8.21, 47.02], [3.25, 0.14, 46.39], [0.28, 6.26, 46.45], [1.85, 4.47, 45.77], [4.75, 10.7, 45.8], [0.36, 2.62, 45.18], [3.23, 8.84, 45.18], [1.78, 0.71, 44.51], [4.65, 6.93, 44.51], [0.36, 11.3, 43.95], [3.23, 5.08, 43.95], [4.57, 3.2, 43.34], [1.7, 9.42, 43.34], [3.23, 1.32, 42.73], [0.36, 7.54, 42.73], [4.65, 11.9, 42.17], [1.77, 5.68, 42.17], [3.23, 9.99, 41.5], [0.35, 3.77, 41.5], [1.86, 1.9, 40.88], [4.74, 8.12, 40.88], [0.36, 0.03, 40.27], [3.23, 6.25, 40.27], [1.78, 10.56, 39.6], [4.65, 4.34, 39.6], [0.36, 8.71, 39.04], [3.23, 2.49, 39.04], [4.57, 0.6, 38.43], [1.7, 6.83, 38.43], [3.23, 11.17, 37.82], [0.36, 4.95, 37.82], [4.65, 9.31, 37.26], [1.77, 3.09, 37.26], [3.23, 7.4, 36.59], [0.35, 1.18, 36.59], [1.86, 11.75, 35.97], [4.74, 5.53, 35.97], [0.36, 9.88, 35.36], [3.23, 3.66, 35.36], [1.78, 7.97, 34.69], [4.65, 1.75, 34.69], [0.36, 6.12, 34.13], [3.23, 12.34, 34.13], [4.57, 10.46, 33.52], [1.7, 4.23, 33.52], [3.23, 8.58, 32.91], [0.36, 2.35, 32.91], [4.65, 6.72, 32.35], [1.77, 0.5, 32.35], [3.23, 4.82, 31.7], [0.38, 11.02, 31.7], [1.88, 9.15, 31.04], [4.72, 2.94, 31.12], [0.32, 7.32, 30.42], [3.17, 1.15, 30.4], [1.74, 5.41, 29.85], [4.55, 11.6, 29.83], [0.33, 3.52, 29.29], [3.24, 9.71, 29.17], [4.64, 7.89, 28.48], [1.68, 1.72, 28.43], [3.3, 5.92, 28.11], [0.65, 12.1, 28.59], [4.39, 3.88, 27.68], [1.94, 10.57, 27.38], [0.55, 8.61, 26.72], [1.91, 6.4, 26.26], [0.41, 4.5, 26.26]], "largest_force_eV_per_A": 0.202}, "notes_on_the_results": {"warnings": ["ZnSiAs₂'s bare levels, and so the dipole, are those of its partly filled plane, and may be far from a real surface's. So may the line-up, where the crystals hardly bond."]}, "run_times": ["structure search with the learned potential PET-MAD and D3 (224 atoms): 856 s on 16 vCPUs (AMD EPYC).", "r²SCAN+rVV10 potentials and edges of a bulk crystal in our DFT code, 2 runs (6 to 8 atoms): 4 to 8 s each on 16 vCPUs (AMD EPYC).", "HSE06 band edges of a bulk crystal in our DFT code, 2 runs (6 to 8 atoms): 5 to 18 s each on 16 vCPUs (AMD EPYC, Intel Xeon).", "r²SCAN+rVV10 relaxation of a slab in our DFT code, 3 runs (80 to 224 atoms): 87 to 3,787 s each on 16 vCPUs (AMD EPYC).", "r²SCAN+rVV10 single point of a slab in our DFT code, 3 runs (80 to 224 atoms): 79 to 434 s each on 16 vCPUs (AMD EPYC)."]}